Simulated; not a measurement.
{"formula": "Bi7Ir3O18", "space_group": "Cm", "property": "band gap", "method": {"name": "HSE06, without phonons or spin–orbit coupling", "program": "dft", "known_error": "In our tests HSE06 gave no result for about one crystal in 500."}, "notes": ["The remaining notes are on the crystal's structure and ground state.", "Without a U, r²SCAN can turn an insulating oxide or halide with moments into a metal.", "The magnetic orders were compared without spin–orbit coupling, which is strong on Ir, and can change which is lowest.", "r²SCAN can give a metal moments that are too large, or that the real one lacks, and can choose the wrong order."], "values": {"band_gap_eV": null}, "structure": {"cell": {"a": 31.834, "b": 7.519, "c": 6.56, "beta": 95.74}, "sites": [["Bi", "2a", 0, 0, 0], ["Bi", "2a", 0.0871, 0, 0.6315], ["Bi", "2a", 0.1929, 0, 0.3711], ["Bi", "2a", 0.2862, 0, 0.036], ["Bi", "2a", 0.3871, 0, 0.3214], ["Bi", "2a", 0.4813, 0, 0.9791], ["Bi", "2a", 0.5877, 0, 0.7146], ["Bi", "2a", 0.6737, 0, 0.3513], ["Bi", "2a", 0.7837, 0, 0.139], ["Bi", "2a", 0.8895, 0, 0.2157], ["Bi", "4b", 0.1927, 0.2495, 0.8533], ["Bi", "4b", 0.4799, 0.2493, 0.5028], ["Ir", "4b", 0.0878, 0.2494, 0.1696], ["Ir", "4b", 0.2801, 0.2506, 0.5858], ["Ir", "4b", 0.3933, 0.251, 0.7713], ["O", "2a", 0.0179, 0, 0.6676], ["O", "2a", 0.0714, 0, 0.2163], ["O", "2a", 0.1632, 0, 0.6665], ["O", "2a", 0.2202, 0, 0.0344], ["O", "2a", 0.2654, 0, 0.6583], ["O", "2a", 0.4077, 0, 0.6986], ["O", "2a", 0.4531, 0, 0.3219], ["O", "2a", 0.5085, 0, 0.6817], ["O", "2a", 0.6051, 0, 0.1195], ["O", "2a", 0.6561, 0, 0.6962], ["O", "2a", 0.717, 0, 0.106], ["O", "2a", 0.7873, 0, 0.4987], ["O", "2a", 0.8853, 0, 0.8561], ["O", "2a", 0.9559, 0, 0.2466], ["O", "4b", 0.0269, 0.2867, 0.1036], ["O", "4b", 0.0821, 0.2836, 0.4584], ["O", "4b", 0.0949, 0.2163, 0.8802], ["O", "4b", 0.1492, 0.2132, 0.2311], ["O", "4b", 0.2191, 0.2817, 0.5333], ["O", "4b", 0.2661, 0.2836, 0.8766], ["O", "4b", 0.2843, 0.2138, 0.2918], ["O", "4b", 0.3366, 0.2184, 0.6764], ["O", "4b", 0.3892, 0.2144, 0.064], ["O", "4b", 0.4075, 0.2836, 0.4803], ["O", "4b", 0.4546, 0.282, 0.8222]], "relaxed_in": "r²SCAN", "starting_structure": "a guess, made by putting other elements into another crystal's structure, and relaxing or resizing it with learned potentials"}, "ground_state": {"method": "r²SCAN", "program": "dft", "energy_above_hull_meV_per_atom": 15, "band_gap_eV": 0.0, "band_gap_with_spin_orbit_eV": 0.0, "magnetic_order": "antiferromagnetic"}, "notes_on_the_results": {"notes": ["HSE06 gave no result. For this cell, the quick way to the hybrid's levels needs more memory than its run had here, and the other way might outlast the hours that it's given.", "The remaining notes are on the crystal's structure and ground state.", "Spin–orbit coupling takes the ground state's density of states at the Fermi level from 0.16 to 0.22 per eV per atom."]}, "run_times": {"this_property": ["The DFT code, check of an input that wasn't run, unfinished: 9 s on 32 vCPUs (AMD EPYC)."]}}